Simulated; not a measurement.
{"formula": "NbV3Ru4", "space_group": "P4/mmm", "property": "magnetic ground state among collinear orders", "method": {"name": "r²SCAN", "program": "dft", "known_error": "On metals of V to Ni other than oxides and halides in our tests, it told rightly whether a magnet has a net moment or is an antiferromagnet in 82 of 96, made strong magnets' net moments 14% too large on average, and gave moments to 13 of 22 that have no magnetic order. Its competing phases and elements may have used any of our builds. Put on one zero, their energies agreed within 0.13 meV per atom in nine of ten, but about one magnetic run in fifty ended in another state."}, "notes": ["The moments are spins alone, and a site's is that within a sphere whose radius is about 0.4 of its atom's shortest bond.", "A label such as V1 counts that element's sites, in the structure's order.", "Plain r²SCAN's moments in the antiferromagnetic metals that we tested were about right where the measured ones are large, but 1 to 2 μB too high where those are about 2 μB or less. Plain r²SCAN also gives moments, small or large, to many metals that have no magnetic order."], "caution": "Some of these results are doubtful; see the notes after them.", "values": {"magnetic_order": "antiferromagnetic", "kind_of_order_is_decided_in_this_method": false, "net_moment_μB_per_formula_unit": 0.0, "site_moments_μB": {"V1": [0.6, -0.6], "V2": [0.13, -0.13], "Ru1": [0.05, -0.05], "Ru2": [0.05, -0.05]}, "list_of_orders": [{"order": "the ground state's order (spins opposed in none of the V1–V1 pairs at 2.95 Å and all at 12.92 Å)", "energy_meV_per_magnetic_atom": -1.8}, {"order": "spins opposed in none of the V1–V1 pairs at 2.95 Å and half at 12.92 Å", "energy_meV_per_magnetic_atom": -0.1}, {"order": "parallel spins", "energy_meV_per_magnetic_atom": 0}, {"order": "no moments", "energy_meV_per_magnetic_atom": 8.7}]}, "structure": {"cell": {"a": 2.946, "c": 12.925}, "sites": [["Nb", "1a", 0, 0, 0], ["V", "1b", 0, 0, 0.5], ["V", "2g", 0, 0, 0.2595], ["Ru", "2h", 0.5, 0.5, 0.1554], ["Ru", "2h", 0.5, 0.5, 0.3829]], "relaxed_in": "r²SCAN", "starting_structure": "a guess, made by putting other elements into another crystal's structure, and relaxing or resizing it with learned potentials"}, "ground_state": {"method": "r²SCAN", "program": "dft", "energy_above_hull_meV_per_atom": 21}, "notes_on_the_results": {"notes": ["By their coarse meshes of k-points, the list's energies can be several meV off.", "The magnetic order is undecided, since the lowest states are too close to rank with confidence. One of them has a net moment of 0.7 μB per formula unit, and the values are for another. Spins are parallel out to 12.50 Å, and opposed in all of the V1–V1 pairs at 12.93 Å and in none at 13.18 Å. The spins form alternating (001) layers, 12.9 Å apart.", "This is the lowest state found from 11 collinear starts. The list's distances and energies, per magnetic atom, are from rougher runs with fewer k-points, on the structure relaxed from parallel spins. With the two compared states relaxed and with the full k-points, this state lies 0.9 meV per magnetic atom below parallel spins. The list leaves out further states, from +9.6 up. The atoms that count as magnetic here are 1/3 of the V."]}}